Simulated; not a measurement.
{"formula": "La2CoNi3Si4", "space_group": "P-4m2", "property": "plasma frequency and Fermi velocity", "method": {"name": "r²SCAN", "program": "The DFT code and BoltzTraP2 26.3.1", "known_error": "In our tests on 28 metals, its plasma frequencies missed the measured ones by 13% in the median and were mostly too high, most of all in the magnets Fe and FeSn, at 1.7 and 2.6 times the measured."}, "notes": ["BoltzTraP2 interpolated the bands from 780 irreducible k-points. The sums over the Fermi surface are at 300 K, without spin–orbit coupling. The plasma frequency is Drude's, unscreened. All electrons are taken to have one mean free path λ, which isn't calculated. Correlations that make electrons heavier are left out.", "These are the figures of the magnetic order that is given, and can change much with that order.", "The remaining notes are on the crystal's structure and ground state.", "r²SCAN can give a metal moments that are too large, or that the real one lacks, and can choose the wrong order."], "structure": {"cell": {"a": 4.086, "c": 9.762}, "sites": [["La", "2g", 0, 0.5, 0.2491], ["Co", "1a", 0, 0, 0], ["Ni", "1b", 0.5, 0.5, 0], ["Ni", "1c", 0.5, 0.5, 0.5], ["Ni", "1d", 0, 0, 0.5], ["Si", "2g", 0, 0.5, 0.6134], ["Si", "2g", 0, 0.5, 0.8849]], "relaxed_in": "r²SCAN", "starting_structure": "a guess, made by putting other elements into another crystal's structure, and relaxing or resizing it with learned potentials"}, "values": {"plasma_frequency_eV": 4.16, "rms_fermi_velocity_1e5_m_per_s": 4.42, "resistivity_times_mean_free_path_1e-16_ohm_m2": 13.6, "lowest_plasma_frequency_eV": 4.01, "highest_plasma_frequency_eV": 4.45, "resistivity_times_mean_free_path_along_best_axis_1e-16_ohm_m2": 13.4, "resistivity_times_mean_free_path_along_worst_axis_1e-16_ohm_m2": 13.7, "spin_polarisation_of_current_percent": 33}, "ground_state": {"method": "r²SCAN", "program": "dft", "energy_above_hull_meV_per_atom": 0, "magnetic_order": "ferromagnetic"}, "notes_on_the_results": {"notes": ["The plasma frequency is 4.01 eV in the ab plane and 4.45 along c, with a root mean square of 4.16.", "The resistivity times λ is 13.7 × 10⁻¹⁶ Ω m² in the ab plane and 13.4 along c, with a harmonic mean of 13.6.", "The mean plasma frequency is 3.39 eV for the majority spin and 2.40 eV for the minority spin, which add in squares. In these sums the two spins have 0.28 and 0.27 states per eV and atom, with root-mean-square velocities of 5.07 and 3.63 × 10⁵ m/s. With one relaxation time, the current's spin polarisation is 33%, in favour of the majority spin."]}, "run_times": {"this_property": ["r²SCAN single point with band energies, 8 runs (10 atoms, 576 k-points, spin-polarised): from 25 s (bands at 56 k-points) to 54 s (bands at 320 k-points) on 16 vCPUs (AMD EPYC), summing to 5.0 min.", "BoltzTraP2, band interpolation and Boltzmann transport, 4 runs (10 atoms): from 7 s (15 bands, 135 irreducible k-points) to 15 s (14 bands, 780 irreducible k-points) on 4 vCPUs (Intel Xeon), summing to 41 s.", "Together these used 84 vCPU-minutes."]}}